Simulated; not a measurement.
{"series": "Wet etching by two HF, with 3 further water molecules: Si–OSiH₃, with OSiH₃ or CH₃ on the centre", "what_changes": "the number of CH₃ groups on the centre", "about": "These values are gathered from the members' own records, and the series may have further members that aren't given here. A pair of members is compared in the methods that have both. The methods disagree on it if two put it in opposite orders, each by more than any stated margin, and it's otherwise too close to tell if one is within that margin. Signs are counted likewise. A percentage is null where the mean size is within the margin. Agreement between methods doesn't show that they're right.", "quantities": [{"quantity": "the free-energy barrier at 25 °C, in kJ/mol, as the largest rise from the separate reactants, their complex or an intermediate", "methods_and_checks": ["Each cluster is a free molecule, whose name gives the bond that breaks after a dash, or as atoms 1 and 2 of its SMILES, and one step's rate isn't a film's etch rate. The functionals' values are def2-TZVPD single points by PySCF 2.15.1, in SMD water unless another continuum is named, on B3LYP-D4's structures, which a learned potential proposed, and with B3LYP-D4's vibrations. Any CCSD(T) is Psi4 1.11's DLPNO, with MP2's correction to the basis limit and ωB97M-V's solvation. The separate reactants are the cluster alone, and the etchant with its waters, each at 1 mol/L but for water, which is pure. Every method's barrier is along the path whose top is the lowest found by ωB97M-V, though it may start from a minimum beside that path, and every method's highest free energy is on that same path, which needn't be the lowest by the other methods. These calculations missed their check against measurements. ωB97M-V's barriers are 13 kJ/mol (17%) off on average for molecules in water, and order 49 of 53 clearly different pairs rightly, but its differences are about as far off as the measured ones are large. Against films' etch rates it's 27 kJ/mol (30%) off for Si, Ge and their compounds, and 44 (54%) too low for metals' oxides. It orders only 24 of 35 clear pairs of films rightly, and wrongly makes nitride faster than silica in dilute HF, and Ge slower than Si in H₂O₂.", "The etchant's parts start together, and the cost of bringing them together from a dilute bath is left out."], "members": [{"member": "Si(OSiH₃)₃–OSiH₃", "note": "Associative. Its zero leaves out the coming together of HF and HF from a dilute bath, whose free energy is +4 kJ/mol by ωB97M-V at 1 mol/L, from three waters round each.", "ωB97M-V": 66.1, "PBE0-D3(BJ)": 75.5, "r²SCAN-D4": 62.0, "LC-ωPBE-D3(BJ)": 71.2, "ωB97M-V in C-PCM": 77.7}, {"member": "Si(OSiH₃)₂(CH₃)–OSiH₃", "note": "Direct. Its zero leaves out the coming together of HF and HF from a dilute bath, whose free energy is +4 kJ/mol by ωB97M-V at 1 mol/L, from three waters round each.", "ωB97M-V": 75.3, "PBE0-D3(BJ)": 79.5, "r²SCAN-D4": 65.4, "LC-ωPBE-D3(BJ)": 77.8, "ωB97M-V in C-PCM": 89.7}, {"member": "Si(OSiH₃)(CH₃)₂–OSiH₃", "note": "Direct. Its zero leaves out the coming together of HF and HF from a dilute bath, whose free energy is +4 kJ/mol by ωB97M-V at 1 mol/L, from three waters round each.", "ωB97M-V": 77.3, "PBE0-D3(BJ)": 82.9, "r²SCAN-D4": 70.9, "LC-ωPBE-D3(BJ)": 80.9, "ωB97M-V in C-PCM": 88.9}, {"member": "Si(CH₃)₃–OSiH₃", "note": "Direct. Its zero leaves out the coming together of HF and HF from a dilute bath, whose free energy is +4 kJ/mol by ωB97M-V at 1 mol/L, from three waters round each.", "ωB97M-V": 88.3, "PBE0-D3(BJ)": 93.6, "r²SCAN-D4": 84.5, "LC-ωPBE-D3(BJ)": 91.9, "ωB97M-V in C-PCM": 100.8}], "agreement": {"margin": 4.0, "all methods": {"on_each_member's_sign": {"agree": 4, "disagree": 0}, "on_each_pair's_order": {"agree": 4, "disagree": 0, "too_close_to_tell": 2}}, "PBE0-D3(BJ) against ωB97M-V": {"on_each_member's_sign": {"agree": 4, "disagree": 0}, "on_each_pair's_order": {"agree": 4, "disagree": 0, "too_close_to_tell": 2}, "mean_difference": 6.13, "mean_absolute_difference_as_percent_of_the_mean_size": 8.0, "mean_absolute_difference_in_changes_between_members_as_percent_of_their_mean_size": 23.2}, "r²SCAN-D4 against ωB97M-V": {"on_each_member's_sign": {"agree": 4, "disagree": 0}, "on_each_pair's_order": {"agree": 4, "disagree": 0, "too_close_to_tell": 2}, "mean_difference": -6.05, "mean_absolute_difference_as_percent_of_the_mean_size": 7.9, "mean_absolute_difference_in_changes_between_members_as_percent_of_their_mean_size": 30.0}, "LC-ωPBE-D3(BJ) against ωB97M-V": {"on_each_member's_sign": {"agree": 4, "disagree": 0}, "on_each_pair's_order": {"agree": 5, "disagree": 0, "too_close_to_tell": 1}, "mean_difference": 3.7, "mean_absolute_difference_as_percent_of_the_mean_size": 4.8, "mean_absolute_difference_in_changes_between_members_as_percent_of_their_mean_size": 11.4}, "ωB97M-V in C-PCM against ωB97M-V": {"on_each_member's_sign": {"agree": 4, "disagree": 0}, "on_each_pair's_order": {"agree": 5, "disagree": 0, "too_close_to_tell": 1}, "mean_difference": 12.5, "mean_absolute_difference_as_percent_of_the_mean_size": 16.3, "mean_absolute_difference_in_changes_between_members_as_percent_of_their_mean_size": 13.6}}}, {"quantity": "the path's highest free energy above the separate reactants at 25 °C, in kJ/mol", "methods_and_checks": ["Each cluster is a free molecule, whose name gives the bond that breaks after a dash, or as atoms 1 and 2 of its SMILES, and one step's rate isn't a film's etch rate. The functionals' values are def2-TZVPD single points by PySCF 2.15.1, in SMD water unless another continuum is named, on B3LYP-D4's structures, which a learned potential proposed, and with B3LYP-D4's vibrations. Any CCSD(T) is Psi4 1.11's DLPNO, with MP2's correction to the basis limit and ωB97M-V's solvation. The separate reactants are the cluster alone, and the etchant with its waters, each at 1 mol/L but for water, which is pure. Every method's barrier is along the path whose top is the lowest found by ωB97M-V, though it may start from a minimum beside that path, and every method's highest free energy is on that same path, which needn't be the lowest by the other methods. These calculations missed their check against measurements. ωB97M-V's barriers are 13 kJ/mol (17%) off on average for molecules in water, and order 49 of 53 clearly different pairs rightly, but its differences are about as far off as the measured ones are large. Against films' etch rates it's 27 kJ/mol (30%) off for Si, Ge and their compounds, and 44 (54%) too low for metals' oxides. It orders only 24 of 35 clear pairs of films rightly, and wrongly makes nitride faster than silica in dilute HF, and Ge slower than Si in H₂O₂.", "The etchant's parts start together, and the cost of bringing them together from a dilute bath is left out."], "members": [{"member": "Si(OSiH₃)₃–OSiH₃", "ωB97M-V": 66.1, "PBE0-D3(BJ)": 75.5, "r²SCAN-D4": 62.0, "LC-ωPBE-D3(BJ)": 71.2, "ωB97M-V in C-PCM": 77.7}, {"member": "Si(OSiH₃)₂(CH₃)–OSiH₃", "ωB97M-V": 75.3, "PBE0-D3(BJ)": 79.5, "r²SCAN-D4": 65.4, "LC-ωPBE-D3(BJ)": 77.8, "ωB97M-V in C-PCM": 89.7}, {"member": "Si(OSiH₃)(CH₃)₂–OSiH₃", "ωB97M-V": 77.3, "PBE0-D3(BJ)": 82.9, "r²SCAN-D4": 70.9, "LC-ωPBE-D3(BJ)": 80.9, "ωB97M-V in C-PCM": 88.9}, {"member": "Si(CH₃)₃–OSiH₃", "ωB97M-V": 88.3, "PBE0-D3(BJ)": 93.6, "r²SCAN-D4": 84.5, "LC-ωPBE-D3(BJ)": 91.9, "ωB97M-V in C-PCM": 100.8}], "agreement": {"margin": 4.0, "all methods": {"on_each_member's_sign": {"agree": 4, "disagree": 0}, "on_each_pair's_order": {"agree": 4, "disagree": 0, "too_close_to_tell": 2}}, "PBE0-D3(BJ) against ωB97M-V": {"on_each_member's_sign": {"agree": 4, "disagree": 0}, "on_each_pair's_order": {"agree": 4, "disagree": 0, "too_close_to_tell": 2}, "mean_difference": 6.13, "mean_absolute_difference_as_percent_of_the_mean_size": 8.0, "mean_absolute_difference_in_changes_between_members_as_percent_of_their_mean_size": 23.2}, "r²SCAN-D4 against ωB97M-V": {"on_each_member's_sign": {"agree": 4, "disagree": 0}, "on_each_pair's_order": {"agree": 4, "disagree": 0, "too_close_to_tell": 2}, "mean_difference": -6.05, "mean_absolute_difference_as_percent_of_the_mean_size": 7.9, "mean_absolute_difference_in_changes_between_members_as_percent_of_their_mean_size": 30.0}, "LC-ωPBE-D3(BJ) against ωB97M-V": {"on_each_member's_sign": {"agree": 4, "disagree": 0}, "on_each_pair's_order": {"agree": 5, "disagree": 0, "too_close_to_tell": 1}, "mean_difference": 3.7, "mean_absolute_difference_as_percent_of_the_mean_size": 4.8, "mean_absolute_difference_in_changes_between_members_as_percent_of_their_mean_size": 11.4}, "ωB97M-V in C-PCM against ωB97M-V": {"on_each_member's_sign": {"agree": 4, "disagree": 0}, "on_each_pair's_order": {"agree": 5, "disagree": 0, "too_close_to_tell": 1}, "mean_difference": 12.5, "mean_absolute_difference_as_percent_of_the_mean_size": 16.3, "mean_absolute_difference_in_changes_between_members_as_percent_of_their_mean_size": 13.6}}}]}